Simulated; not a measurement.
{"series": "The size of Sc on a site of Si in crystals with a gap, at the charge -1", "what_changes": "the host", "about": "These values are gathered from the members' own records, and the series may have further members that aren't given here. A pair of members is compared in the methods that have both. The methods disagree on it if two put it in opposite orders, each by more than any stated margin, and it's otherwise too close to tell if one is within that margin. Signs are counted likewise. A percentage is null where the mean size is within the margin. Agreement between methods doesn't show that they're right.", "quantities": [{"quantity": "the relaxation volume with the Fermi level tied to the valence band's edge, in Å³", "methods_and_checks": ["Plane-wave PAW DFT, from supercells' stresses, with each method on its own lattice. Against measurements, and as a share of their mean size, HSE06 missed the volumes of 12 dopants in Si, Ge, GaAs and diamond by 20% on average, the pressure shifts of 16 levels in Si, Ge, GaAs and InP by 19%, and the traceless dipoles of 6 defects in Si and diamond by 26%, with every clear sign right. Most of those levels' shifts are largely the band's own. No other host was checked, and so no oxide or nitride."], "members": [{"member": "3C-SiC", "HSE06": 10.1, "DD-r²SCAN": 10.2, "r²SCAN": 10.0}, {"member": "4H-SiC", "HSE06": 9.9, "DD-r²SCAN": 9.9, "r²SCAN": 9.8}, {"member": "orthorhombic Si2N2O", "HSE06": 14.8, "DD-r²SCAN": 14.9, "r²SCAN": 15.5}, {"member": "silicon", "HSE06": 15.3, "DD-r²SCAN": 15.0, "r²SCAN": 14.8}, {"member": "α-quartz", "note": "This volume may depend on the supercell."}, {"member": "β-Si3N4", "HSE06": 12.0, "DD-r²SCAN": 12.0, "r²SCAN": 12.1}]}]}